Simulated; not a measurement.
{"formula": "SrPdF6", "space_group": "R-3", "property": "orbital make-up of the electronic states", "method": {"name": "r²SCAN, with Löwdin's projections of the states", "program": "our DFT code", "known_error": "In our tests on 61 crystals, our DFT code and VASP agreed within 0.05 eV on a centre and 1 point on a share nine times in ten, but another choice of orbitals often changes a share by 10 to 60% of itself, and typically moves a centre by 0.1 eV, or by 0.3 for an early metal's d and 0.7 for a metal's p."}, "notes": ["Our DFT code projects the states on free atoms' orbitals, made orthogonal by Löwdin's method, and our own script averages over energy, so counts and shares are approximate.", "A shell's centre is the mean energy of the middle 80% of its filled states, over all its element's atoms, and its marks are the means around their 10% and 90% points. Its count includes its share of the bonds, so a formally empty shell has one too.", "What a shell has below the lowest energy that is counted, as in the 2s bands of N, O and F, is left out, so its count can be short.", "Energies are from the valence-band top, and states are counted down to −12 eV. A shell may have gaps between its marks, so its centre is a mean and needn't be a level. Weight in a distant band can pull a mark far out, and the centre too.", "The shares of the highest filled and the lowest empty state are means over any states that are degenerate with them. Those within 0.3 eV can differ, since a flatter band nearby can outweigh that state.", "The rest of the states lies in shells that aren't named, such as most elements' outer s, or in no orbital, as between the atoms. Most metals' empty p shells aren't projected on, so their neighbours' counts and shares take in part of that weight.", "The empty d shell of Sr is projected on for the shares, and not for the counts.", "The d shell of Sr is wide enough to take in part of the neighbours' states, so its weight in the filled states can be too high.", "The remaining notes are on the crystal's structure and ground state.", "In our tests on compounds of Rh, Ir, Pd, Pt or Au with oxygen or a halogen, the gap in r²SCAN was typically 30 to 50% narrower than HSE06's, which may itself be too wide."], "structure": {"cell": {"a": 7.133, "c": 6.892}, "sites": [["Sr", "3a", 0, 0, 0], ["Pd", "3b", 0, 0, 0.5], ["F", "18f", 0.068, 0.2345, 0.6745]], "relaxed_in": "r²SCAN", "starting_structure": "a guess, made by putting other elements into another crystal's structure, and relaxing or resizing it with learned potentials"}, "values": {"filled_shells": {"Pd 4d": {"electrons_per_atom": 7.5, "centre_eV": -3.29, "lower_mark_eV": -5.7, "upper_mark_eV": -0.2}, "F 2p": {"electrons_per_atom": 5.6, "centre_eV": -2.59, "lower_mark_eV": -5.0, "upper_mark_eV": -0.9}}, "shares_within_0.3_eV_of_the_valence_band_top_percent": {"F 2p": 57, "Pd 4d": 41, "Sr 4d": 1, "the rest": 2}, "shares_within_0.3_eV_of_the_conduction_band_bottom_percent": {"Pd 4d": 50, "F 2p": 44, "Sr 4d": 1, "the rest": 5}, "shares_of_the_highest_filled_state_percent": {"F 2p": 60, "Pd 4d": 38, "Sr 4d": 1, "the rest": 1}, "shares_of_the_lowest_empty_state_percent": {"Pd 4d": 51, "F 2p": 41, "Sr 4d": 2, "the rest": 5}}, "ground_state": {"method": "r²SCAN", "program": "our DFT code", "energy_above_hull_meV_per_atom": 0, "magnetic_order": "none"}, "run_times": {"this_property": ["Our DFT code, r²SCAN single point with density of states, 2 runs (8 atoms, 6×6×6 k-mesh, 12×12×12 k-mesh for the density of states): 9 s each on 16 vCPUs (AMD EPYC).", "Of these, the runs added for the analysis of the shells (methods run: r²SCAN) used 2.4 vCPU-minutes.", "Of these, the runs added for the analysis of the band edges (methods run: r²SCAN) used 2.4 vCPU-minutes.", "A calculation may also rest on runs that weren't added for it."]}}